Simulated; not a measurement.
{"formula": "TlSeO3", "space_group": "P2_1/c", "property": "band gap", "method": {"name": "HSE06, without phonons or spin–orbit coupling, but for the values that name the coupling", "program": "dft", "known_error": "In our tests on 150 semiconductors to which it gave 1 to 4 eV, HSE06 missed the measured gap by 0.3 eV on average, and was up to about 1 eV too narrow in ionic ones."}, "notes": ["HSE06's band edges were sought on its k-mesh, at points where the ground state's bands lie at or near their edges, and where its own levels pointed to a narrower gap. So a place that symmetry doesn't fix is usually taken from those bands, and is only rough.", "The change that spin–orbit coupling makes to the gap is from HSE06 made self-consistent with it.", "Coordinates of k are in the reciprocal axes of the conventional cell."], "caution": "The crystal's structure or ground state is in some doubt; see the notes after the results.", "values": {"band_gap_eV": 2.8, "gap_type": "indirect", "valence_top_at": "Γ", "conduction_bottom_at": "zone-boundary point k = (0, 0.5, 0.5)", "least_direct_gap_eV": 3.09, "least_direct_gap_at": "near k = (0, 0.33, 0)", "band_gap_with_spin_orbit_eV": 2.78, "least_direct_gap_with_spin_orbit_eV": 3.09}, "structure": {"cell": {"a": 5.595, "b": 6.756, "c": 10.351, "beta": 122.63}, "sites": [["Tl", "2a", 0, 0, 0], ["Tl", "2d", 0.5, 0, 0.5], ["Se", "4e", 0.2339, 0.0411, 0.7415], ["O", "4e", 0.0804, 0.6427, 0.905], ["O", "4e", 0.3129, 0.1939, 0.8896], ["O", "4e", 0.4662, 0.1258, 0.695]], "relaxed_in": "r²SCAN", "starting_structure": "a guess, made by putting other elements into another crystal's structure, and relaxing or resizing it with learned potentials"}, "ground_state": {"method": "r²SCAN", "program": "dft", "energy_above_hull_meV_per_atom": 0, "band_gap_eV": 2.03, "band_gap_with_spin_orbit_eV": 2.01, "magnetic_order": "none"}, "notes_on_the_results": {"notes": ["The remaining notes are on the crystal's structure and ground state.", "Learned potentials relaxed some other structures of this formula and put them higher, and DFT didn't calculate them, so one may still be lower."]}, "run_times": {"this_property": ["HSE06 single point with band energies, 2 runs (20 atoms): 50 s (36 k-points, bands at 7 k-points) and 57 s (12 k-points, bands at 2 k-points) on 16 vCPUs (Intel Xeon).", "HSE06+SOC single point with band energies (20 atoms, 12 k-points, bands at 2 k-points): 56 s on 32 vCPUs (Intel Xeon).", "Together these used 58 vCPU-minutes."]}}